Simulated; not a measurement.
{"material": "Pmn2₁ WTe₂(001) on P-4m2 InGaSb₂(100) [zincblende (110)]", "family": "metals on semiconductors and insulators", "design": {"substrate": "InGaSb2", "film": "WTe2", "fit": 1}, "method": "One abrupt interface between two stoichiometric slabs in vacuum, at 0 K, with the film strained to the substrate. Indices are on the axes of each space group's standard setting. Each crystal was relaxed beforehand in r²SCAN+rVV10 in VASP. The learned potential PET-MAD ranked its faces and endings, and with D3 chose the arrangement, and but for magnetic metals and some other magnets set the film's thinning and inner displacements and each slab's far face, which DFT holds as they are. r²SCAN+rVV10 in our DFT code (PAW, 480 eV, dipole correction) relaxed up to 6 Å on each side of the interface, and the same atoms of each slab alone, for up to three pairs of endings. The values are those of the pair with the highest work of separation less the cost of its two cuts, which is the potential's less what the bare slabs gain in DFT. Band edges are those of the unstrained bulk crystals in HSE06, plus any spin–orbit shift from r²SCAN in VASP, lined up by the atoms' potentials in each slab's middle, and followed to the interface along any field there.", "check_against_measurements": {"summary": "The barriers were compared with published measurements on 249 pairs, whatever face was measured and with a pair's two barriers related by its measured gap, and were 0.45 eV off for electrons and 0.53 for holes (root mean square), with the largest misses on wide gaps. Their differences between two substrates under one metal beat predicting none, though for electrons only narrowly without the gaps of over 5 eV, but those between two metals on one substrate didn't: they were 0.44 eV off against 0.38, though 70% of those measured at 0.2 eV or more had the right sign. The works were compared with those of 62 pairs, mostly from liquid drops on ceramics or glass and then raised by 28% (the median by which the solid metals' calculated surface energies exceed their liquids' measured surface tensions), and were 0.76 J/m² too high on average, most of all on nitrides, SiC and diamond, and their differences were worse than predicting none (1.04 against 0.54 J/m²). The dipole is unchecked. Where two metals' barriers were calculated to differ by 0.65 eV or more, the measured difference was typically a third of that, so a ranking of metals is the calculation's, and may not hold in real contacts. The 25 electron barriers that were calculated at 0.6 eV or less, with 1.5 eV or more for holes, were 0.5 eV too low on average. About a fifth of the library was added after this comparison: most of its magnets, ordered alloys and semimetals, every crystal of over 24 atoms, and those with Pr, Nd or a noble gas. Eleven electron barriers with those metals, seven of them Cr's, were then 0.77 eV off, or 0.43 without Cr on BN, which was 2.2 eV too low. Three more were stopped unfinished.", "properties": {"electron barrier": {"bar": "missed, with an error in a change of substrate of 0.63 eV, against a bar of 0.40 and 1.31 for predicting no change", "least_change_taken_as_resolved": "0.65 eV"}, "hole barrier": {"bar": "missed, with an error in a change of substrate of 0.80 eV, against a bar of 0.40 and 1.71 for predicting no change", "least_change_taken_as_resolved": "0.8 eV"}}, "failed": {"a barrier's change between two metals on one substrate": "an error of 0.44 eV, against a bar of 0.40 and 0.38 for predicting no change", "work of separation": "an error in a change of 1.04 J/m², against a bar of 0.45 and 0.54 for predicting no change"}}, "known_limit": "Against measurements of liquid metals on crystals with a gap, this method's works of separation did worse than predicting no change. They are those of ideal, clean faces, and can be many times the measured ones, above all on diamond, SiC and nitrides.", "warnings": ["Under this face, InGaSb₂'s ordered cell has planes with unlike shares of In and Ga, where a random alloy's are alike. So its bare levels and the values belong to this ordering and ending, and needn't be the alloy's.", "InGaSb₂ is a small ordered cell, which stands for a crystal whose mixed atoms are usually disordered. Its gap and band edges may differ from a random one's by a few tenths of an eV.", "Nothing tests how far the two crystals would react in time, or whether this interface could be grown. Other faces, endings or oxygen contents can give very different values."], "caution": "Some of these results are doubtful; see the notes after them.", "substrate": {"formula": "InGaSb2", "space_group": "P-4m2", "lattice_lengths_A": [4.445, 4.445, 6.388], "face": "(100)", "cells_in_the_ending": 1, "outer_planes_before_relaxing": "InSb, GaSb at 2.2 Å", "on_the_relaxed_bare_face": "each element's outermost atom lies at a depth of 0.0 Å for Sb, 0.7 Å for In and 2.4 Å for Ga", "hse06_gap_eV": 0.11, "r2scan_rvv10_gap_without_spin_orbit_coupling_eV": 0.06, "spin_orbit_coupling_included": true, "bare_ionisation_energy_eV": 4.43, "bare_electron_affinity_eV": 4.32}, "film": {"formula": "WTe2", "space_group": "Pmn2_1", "lattice_lengths_A": [3.497, 6.279, 14.387], "face": "(001)", "cells_in_the_ending": 1, "outer_planes_before_relaxing": "Te, Te at 0.6 Å, W₂ at 2.1 Å", "on_the_relaxed_bare_face": "each element's outermost atom lies at a depth of 0.0 Å for Te and 1.9 Å for W", "note": "The lattice lengths are the unstrained crystal's, and the bare levels the strained film's.", "bare_work_function_eV": 4.7}, "fit": "5 cells of WTe₂(001) on 4 of InGaSb₂(100), with [010] along [001], in 113.6 Å² and 140 atoms; the film is strained by +1.7% and +1.7% in the plane and −1.8% along its normal", "values": {"electron_barrier_eV": 0.16, "hole_barrier_eV": -0.05, "work_of_separation_J_per_m2": 0.31, "shortest_distance_across_A": 3.41, "interface_dipole_eV": 0.22}, "standard_errors": {"electron_barrier_eV": 0.2, "hole_barrier_eV": 0.2, "interface_dipole_eV": 0.2}, "definitions": {"electron_barrier_eV": "The substrate's conduction edge less the Fermi level.", "hole_barrier_eV": "The Fermi level less the substrate's valence edge.", "work_of_separation_J_per_m2": "The energy to part the interface into two relaxed slabs, with the film still strained.", "shortest_distance_across_A": "The shortest distance between an atom of the substrate and one of the film.", "interface_dipole_eV": "How far joining raises the film's levels against the substrate's, from where a common vacuum level puts them.", "standard_errors": "Rough allowances for tied endings, a field in a slab, charge in r²SCAN's bands or a semimetal's gap on the k-mesh. They aren't statistical, and leave out the method's own error."}, "search": ["the learned potential PET-MAD, with D3's dispersion, relaxed 32 placings of 2 pairs of endings, and has a work of separation of 0.36 J/m² for this one", "InGaSb₂ ends, before relaxing and in one cell of its face, in InSb, GaSb at 2.2 Å", "WTe₂ ends, before relaxing and in one cell of its face, in Te, Te at 0.6 Å, W₂ at 2.1 Å", "InGaSb₂'s indices are on its ordered cell's axes, and its (100) is the (110) face of its parent zincblende"], "other_endings": ["in the same DFT with InGaSb₂ ending in GaSb, InSb at 2.2 Å, which ranks 0.04 J/m² behind: electron barrier 0.04 eV, hole barrier 0.07 eV, dipole +0.19 eV and work of separation 0.26 J/m², with a bare ionisation energy of 4.58 eV for InGaSb₂ and Te–Sb nearest across (its joined cell's furthest atom, of Ga, moved 0.72 Å; less sure, for charge in r²SCAN's own bands)"], "bonding": "shortest distance across 3.41 Å (Te–Sb, the film's atom first); contacts within 1.17 times their covalent radii and 0.7 Å of both atoms' shortest: none", "structure": {"cell_A": [[0.0, 6.388, 0.0], [-17.779, 0.0, 0.0], [0.0, 0.0, 48.0]], "symbols": "Ga Sb In Sb Ga Sb In Sb Ga Sb In Sb Ga Sb In Sb Ga Sb In Sb Ga Sb In Sb Ga Sb In Sb Ga Sb In Sb Ga Sb In Sb Ga Sb In Sb Ga Sb In Sb Ga Sb In Sb Ga Sb In Sb Ga Sb In Sb Ga Sb In Sb Ga Sb In Sb Ga Sb In Sb Ga Sb In Sb Ga Sb In Sb Ga Sb In Sb Te Te W W Te Te Te Te W W Te Te Te Te W W Te Te Te Te W W Te Te Te Te W W Te Te Te Te W W Te Te Te Te W W Te Te Te Te W W Te Te Te Te W W Te Te Te Te W W Te Te", "substrate_atoms": 80, "positions_from_the_learned_potential_A": [[-11.11, 2.76, 7.82], [-13.34, 1.56, 6.96], [-13.33, 0.08, 9.39], [-11.11, 4.74, 9.55], [-11.11, 3.19, 11.72], [-13.33, 1.71, 11.72], [-13.33, 0.0, 13.94], [-11.11, 4.68, 13.94], [-11.11, 3.19, 16.16], [-13.33, 1.71, 16.16], [-13.33, 0.0, 18.38], [-11.11, 4.68, 18.38], [-11.11, 3.19, 20.61], [-13.33, 1.71, 20.61], [-13.34, 0.02, 22.85], [-11.12, 4.7, 22.79], [-11.14, 3.26, 25.03], [-13.35, 1.75, 25.07], [-13.36, 6.17, 27.07], [-11.16, 4.47, 27.4], [-6.67, 2.76, 7.82], [-8.89, 1.56, 6.96], [-8.89, 0.08, 9.39], [-6.67, 4.74, 9.55], [-6.67, 3.19, 11.72], [-8.89, 1.71, 11.72], [-8.89, 0.0, 13.94], [-6.67, 4.68, 13.94], [-6.67, 3.19, 16.16], [-8.89, 1.71, 16.16], [-8.89, 0.0, 18.38], [-6.67, 4.68, 18.38], [-6.67, 3.19, 20.61], [-8.89, 1.71, 20.61], [-8.89, 0.04, 22.86], [-6.67, 4.7, 22.8], [-6.67, 3.3, 25.07], [-8.9, 1.78, 25.09], [-8.95, 6.11, 26.99], [-6.69, 4.53, 27.41], [-2.23, 2.76, 7.82], [-4.45, 1.56, 6.96], [-4.44, 0.08, 9.39], [-2.22, 4.74, 9.55], [-2.22, 3.19, 11.72], [-4.44, 1.71, 11.72], [-4.44, 0.0, 13.94], [-2.22, 4.68, 13.94], [-2.22, 3.19, 16.16], [-4.44, 1.71, 16.16], [-4.44, 0.0, 18.38], [-2.22, 4.68, 18.38], [-2.22, 3.19, 20.61], [-4.44, 1.71, 20.61], [-4.46, 0.03, 22.86], [-2.23, 4.71, 22.79], [-2.21, 3.26, 25.02], [-4.45, 1.78, 25.09], [-4.42, 6.09, 26.98], [-2.21, 4.47, 27.37], [-15.56, 2.76, 7.82], [-0.0, 1.56, 6.96], [-17.78, 0.08, 9.39], [-15.56, 4.74, 9.55], [-15.56, 3.19, 11.72], [0.0, 1.71, 11.72], [0.0, 0.0, 13.94], [-15.56, 4.68, 13.94], [-15.56, 3.19, 16.16], [0.0, 1.71, 16.16], [0.0, 0.0, 18.38], [-15.56, 4.68, 18.38], [-15.56, 3.19, 20.61], [0.0, 1.71, 20.61], [-17.77, 0.02, 22.85], [-15.56, 4.69, 22.81], [-15.55, 3.26, 25.06], [-17.77, 1.76, 25.07], [-17.76, 6.13, 27.02], [-15.55, 4.49, 27.44], [-6.51, 5.24, 41.04], [-4.74, 2.01, 40.44], [-4.73, 5.86, 39.09], [-6.52, 3.6, 38.89], [-6.52, 1.05, 37.57], [-4.74, 4.21, 36.94], [-4.73, 0.5, 33.98], [-6.54, 3.71, 33.36], [-6.61, 6.28, 32.1], [-4.63, 2.18, 31.88], [-4.72, 4.74, 30.63], [-6.51, 1.57, 30.0], [-10.07, 5.24, 41.04], [-8.29, 2.01, 40.44], [-8.29, 5.86, 39.09], [-10.08, 3.6, 38.89], [-10.08, 1.05, 37.57], [-8.3, 4.21, 36.94], [-8.31, 0.56, 34.07], [-10.07, 3.74, 33.47], [-10.05, 6.27, 32.09], [-8.4, 2.18, 31.88], [-8.31, 4.7, 30.57], [-10.02, 1.46, 29.86], [-13.62, 5.24, 41.04], [-11.85, 2.01, 40.44], [-11.85, 5.86, 39.09], [-13.63, 3.6, 38.89], [-13.64, 1.05, 37.57], [-11.85, 4.21, 36.94], [-11.83, 0.56, 34.04], [-13.62, 3.69, 33.33], [-13.55, 6.29, 32.08], [-11.71, 2.17, 31.85], [-11.81, 4.7, 30.63], [-13.61, 1.56, 29.95], [-17.18, 5.24, 41.04], [-15.4, 2.01, 40.44], [-15.4, 5.86, 39.09], [-17.19, 3.6, 38.89], [-17.19, 1.05, 37.57], [-15.41, 4.21, 36.94], [-15.41, 0.52, 33.96], [-17.22, 3.75, 33.41], [-17.29, 6.3, 32.06], [-15.52, 2.16, 31.83], [-15.43, 4.73, 30.69], [-17.24, 1.51, 29.85], [-2.95, 5.24, 41.04], [-1.18, 2.01, 40.44], [-1.18, 5.86, 39.09], [-2.97, 3.6, 38.89], [-2.97, 1.05, 37.57], [-1.19, 4.21, 36.94], [-1.18, 0.6, 34.06], [-2.93, 3.76, 33.42], [-2.86, 6.29, 32.07], [-1.19, 2.19, 31.83], [-1.19, 4.7, 30.55], [-2.98, 1.5, 29.88]], "relaxed_positions_A": [[-11.11, 2.76, 7.82], [-13.34, 1.56, 6.96], [-13.33, 0.08, 9.39], [-11.11, 4.74, 9.55], [-11.11, 3.19, 11.72], [-13.33, 1.71, 11.72], [-13.33, 0.0, 13.94], [-11.11, 4.68, 13.94], [-11.11, 3.19, 16.16], [-13.33, 1.71, 16.16], [-13.33, 0.0, 18.38], [-11.11, 4.68, 18.38], [-11.11, 3.19, 20.61], [-13.33, 1.71, 20.61], [-13.33, 0.01, 22.85], [-11.11, 4.68, 22.81], [-11.12, 3.26, 25.06], [-13.34, 1.75, 25.08], [-13.34, 6.07, 26.97], [-11.12, 4.45, 27.45], [-6.67, 2.76, 7.82], [-8.89, 1.56, 6.96], [-8.89, 0.08, 9.39], [-6.67, 4.74, 9.55], [-6.67, 3.19, 11.72], [-8.89, 1.71, 11.72], [-8.89, 0.0, 13.94], [-6.67, 4.68, 13.94], [-6.67, 3.19, 16.16], [-8.89, 1.71, 16.16], [-8.89, 0.0, 18.38], [-6.67, 4.68, 18.38], [-6.67, 3.19, 20.61], [-8.89, 1.71, 20.61], [-8.89, 0.0, 22.84], [-6.67, 4.68, 22.82], [-6.67, 3.25, 25.07], [-8.9, 1.75, 25.06], [-8.9, 6.01, 26.85], [-6.66, 4.46, 27.43], [-2.23, 2.76, 7.82], [-4.45, 1.56, 6.96], [-4.44, 0.08, 9.39], [-2.22, 4.74, 9.55], [-2.22, 3.19, 11.72], [-4.44, 1.71, 11.72], [-4.44, 0.0, 13.94], [-2.22, 4.68, 13.94], [-2.22, 3.19, 16.16], [-4.44, 1.71, 16.16], [-4.44, 0.0, 18.38], [-2.22, 4.68, 18.38], [-2.22, 3.19, 20.61], [-4.44, 1.71, 20.61], [-4.44, 0.0, 22.84], [-2.22, 4.68, 22.82], [-2.21, 3.25, 25.07], [-4.44, 1.76, 25.06], [-4.44, 6.0, 26.82], [-2.21, 4.46, 27.44], [-15.56, 2.76, 7.82], [-0.0, 1.56, 6.96], [-17.78, 0.08, 9.39], [-15.56, 4.74, 9.55], [-15.56, 3.19, 11.72], [0.0, 1.71, 11.72], [0.0, 0.0, 13.94], [-15.56, 4.68, 13.94], [-15.56, 3.19, 16.16], [0.0, 1.71, 16.16], [0.0, 0.0, 18.38], [-15.56, 4.68, 18.38], [-15.56, 3.19, 20.61], [0.0, 1.71, 20.61], [-17.78, 0.01, 22.85], [-15.55, 4.69, 22.81], [-15.55, 3.27, 25.06], [-17.76, 1.75, 25.08], [-17.76, 6.05, 26.94], [-15.55, 4.43, 27.46], [-6.48, 5.08, 41.3], [-4.71, 1.86, 40.69], [-4.7, 5.71, 39.34], [-6.49, 3.44, 39.14], [-6.49, 0.9, 37.82], [-4.71, 4.06, 37.19], [-4.72, 0.59, 34.2], [-6.49, 3.8, 33.56], [-6.49, 6.34, 32.24], [-4.72, 2.21, 32.02], [-4.71, 4.77, 30.72], [-6.5, 1.57, 30.07], [-10.04, 5.08, 41.3], [-8.26, 1.86, 40.69], [-8.26, 5.71, 39.34], [-10.05, 3.44, 39.14], [-10.05, 0.9, 37.82], [-8.27, 4.06, 37.19], [-8.26, 0.59, 34.2], [-10.03, 3.8, 33.58], [-10.04, 6.35, 32.27], [-8.27, 2.21, 32.02], [-8.29, 4.77, 30.73], [-10.05, 1.58, 30.08], [-13.59, 5.08, 41.3], [-11.82, 1.86, 40.69], [-11.82, 5.71, 39.34], [-13.6, 3.44, 39.14], [-13.61, 0.9, 37.82], [-11.82, 4.06, 37.19], [-11.81, 0.6, 34.24], [-13.6, 3.79, 33.6], [-13.61, 6.36, 32.31], [-11.81, 2.21, 32.05], [-11.84, 4.77, 30.81], [-13.6, 1.57, 30.11], [-17.15, 5.08, 41.3], [-15.38, 1.86, 40.69], [-15.37, 5.71, 39.34], [-17.16, 3.44, 39.14], [-17.16, 0.9, 37.82], [-15.38, 4.06, 37.19], [-15.39, 0.6, 34.26], [-17.17, 3.79, 33.6], [-17.16, 6.35, 32.31], [-15.38, 2.21, 32.07], [-15.38, 4.77, 30.85], [-17.16, 1.57, 30.11], [-2.93, 5.08, 41.3], [-1.15, 1.86, 40.69], [-1.15, 5.71, 39.34], [-2.94, 3.44, 39.14], [-2.94, 0.9, 37.82], [-1.16, 4.06, 37.19], [-1.18, 0.59, 34.23], [-2.95, 3.8, 33.57], [-2.93, 6.34, 32.26], [-1.18, 2.21, 32.05], [-1.14, 4.76, 30.79], [-2.94, 1.57, 30.08]], "largest_force_eV_per_A": 0.066}, "notes_on_the_results": {"warnings": ["r²SCAN inverts InGaSb₂'s bands, at least with spin–orbit coupling, so its shifts are those of its p and s levels at Γ, which were told apart once beforehand. Its edges are less sure for that.", "The Fermi level has reached r²SCAN's own conduction band, whose carriers hold it back, so the barriers are less sure. The edges are read just behind the relaxed atoms.", "A negative barrier's size isn't reliable, since the edges were corrected after the charge had settled, and the k-mesh misses the band's extremum. It means that there is little or no barrier, and that the other is about the gap.", "WTe₂ has few states at its Fermi level, which its faces, strain or doping can therefore move, and it's calculated without spin–orbit coupling."]}, "run_times": ["structure search with the learned potential PET-MAD and D3 (140 atoms): 180 s on 16 vCPUs (Intel Xeon).", "r²SCAN+rVV10 potentials and edges of a bulk crystal in our DFT code (4 atoms): 4 s on 16 vCPUs (AMD EPYC).", "HSE06 band edges of a bulk crystal in our DFT code (4 atoms): 6 s on 16 vCPUs (AMD EPYC).", "r²SCAN+rVV10 relaxation of a slab in our DFT code, 5 runs (60 to 140 atoms): 248 to 3,960 s each on 16 vCPUs (AMD EPYC, Intel Xeon).", "r²SCAN+rVV10 single point of a slab in our DFT code, 4 runs (80 to 140 atoms): 118 to 829 s each on 60 vCPUs (AMD EPYC, Intel Xeon).", "r²SCAN+rVV10 single point of a slab in our DFT code (60 atoms): 206 s on 16 vCPUs (Intel Xeon)."]}